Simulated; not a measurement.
{"formula": "Rb5LaO4", "space_group": "Pmmn", "property": "orbital make-up of the electronic states", "method": {"name": "r²SCAN+rVV10, with Löwdin's projections of the states", "program": "our DFT code", "known_error": "In our tests on 61 crystals, our DFT code and VASP agreed within 0.05 eV on a centre and 1 point on a share nine times in ten, but another choice of orbitals often changes a share by 10 to 60% of itself, and typically moves a centre by 0.1 eV, or by 0.3 for an early metal's d and 0.7 for a metal's p."}, "notes": ["Our DFT code projects the states on free atoms' orbitals, made orthogonal by Löwdin's method, and our own script averages over energy, so counts and shares are approximate.", "A shell's centre is the mean energy of the middle 80% of its filled states, over all its element's atoms, and its marks are the means around their 10% and 90% points. Its count includes its share of the bonds, so a formally empty shell has one too.", "What a shell has below the lowest energy that is counted, as in the 2s bands of N, O and F, is left out, so its count can be short.", "Energies are from the valence-band top, and states are counted down to −12 eV, or −17 for Rb 4p. A shell may have gaps between its marks, so its centre is a mean and needn't be a level. Weight in a distant band can pull a mark far out, and the centre too.", "The shares of the highest filled and the lowest empty state are means over any states that are degenerate with them. Those within 0.3 eV can differ, since a flatter band nearby can outweigh that state.", "The d shell of La is wide enough to take in part of the neighbours' states, so its weight in the filled states can be too high.", "The f shell of La is empty in the free atom, so its count is mixed in from other states, and its weight in the filled states depends much on the projection.", "These states are calculated without spin–orbit coupling, which would split Rb 4p.", "The remaining notes are on the crystal's structure and ground state.", "The gap in r²SCAN+rVV10 is typically 20 to 30% too narrow, by our tests."], "caution": "Some of these results are doubtful; see the notes after them.", "structure": {"origin_choice": 2, "cell": {"a": 8.673, "b": 9.064, "c": 6.566}, "sites": [["Rb", "2a", 0.25, 0.25, 0.1794], ["Rb", "8g", 0.0127, 0.5603, 0.2578], ["La", "2b", 0.25, 0.75, 0.784], ["O", "4e", 0.25, 0.5352, 0.9721], ["O", "4f", 0.5256, 0.25, 0.398]], "relaxed_in": "r²SCAN+rVV10", "starting_structure": "a guess, made by putting other elements into another crystal's structure, and relaxing or resizing it with learned potentials"}, "values": {"filled_shells": {"Rb 4p": {"electrons_per_atom": 5.9, "centre_eV": -10.83, "lower_mark_eV": -11.4, "upper_mark_eV": -10.4}, "La 5d": {"electrons_per_atom": 1.5, "centre_eV": -1.29, "lower_mark_eV": -2.9, "upper_mark_eV": -1.0}, "La 4f": {"electrons_per_atom": 0.2, "centre_eV": -0.86, "lower_mark_eV": -1.4, "upper_mark_eV": -0.6}, "O 2p": {"electrons_per_atom": 5.1, "centre_eV": -0.86, "lower_mark_eV": -1.4, "upper_mark_eV": -0.3}}, "shares_within_0.3_eV_of_the_valence_band_top_percent": {"O 2p": 90, "La 5d": 1, "the rest": 9}, "shares_within_0.3_eV_of_the_conduction_band_bottom_percent": {"O 2p": 4, "La 5d": 1, "La 4f": 1, "the rest": 94}, "shares_of_the_highest_filled_state_percent": {"O 2p": 91, "the rest": 9}, "shares_of_the_lowest_empty_state_percent": {"O 2p": 2, "La 5d": 1, "La 4f": 1, "the rest": 96}}, "ground_state": {"method": "r²SCAN+rVV10", "program": "our DFT code", "energy_above_hull_meV_per_atom": 28, "magnetic_order": "none"}, "notes_on_the_results": {"notes": ["The highest energy at which Rb 4p holds most of the states is −10.24 eV, and the next band begins 8.60 eV above that.", "The rest of the states lies in shells that aren't named, such as most elements' outer s, or in no orbital, as between the atoms. At the conduction-band bottom it is so large that the named shells are a poor description. Most metals' empty p shells aren't projected on, so their neighbours' counts and shares take in part of that weight.", "The remaining notes are on the crystal's structure and ground state.", "Learned potentials relaxed some other structures of this formula and put them higher, and DFT didn't calculate them, so one may still be lower."]}, "run_times": {"this_property": ["Our DFT code, r²SCAN+rVV10 single point with density of states (20 atoms, 36 k-points, 378-point k-mesh for the density of states): 84 s on 16 vCPUs (Intel Xeon)."]}}